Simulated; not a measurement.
{"formula": "Ga4GeS7", "space_group": "Pc", "property": "effective masses", "method": {"name": "r²SCAN without spin–orbit coupling or phonons, as the bare bands' conductivity masses, averaged over each edge's carriers at 300 K", "program": "The DFT code and BoltzTraP2 26.3.1", "known_error": "In our tests against HSE06 with spin–orbit coupling, r²SCAN's mean masses were 8% off for the electrons of 12 semiconductors and 13% off for the holes of nine, which were mostly too light."}, "notes": ["A carrier's mass is the harmonic mean over directions.", "The distance to the next band is the least at one k-point, among the states within 0.1 eV of the edge.", "Coordinates of k are in the reciprocal axes of the conventional cell.", "The remaining notes are on the crystal's structure and ground state.", "The gap in r²SCAN is typically 20 to 30% too narrow, by our tests."], "values": {"electron_mass_mₑ": 0.43, "electron_masses_by_direction_mₑ": {"along a": 0.27, "along b": 0.4, "normal to the ab plane": 1.4}, "electron_density_of_states_mass_mₑ": 0.49, "effective_density_of_conduction_states_at_300_K_per_cm3": 8.5e+18, "conduction_bottom_at": "Γ", "distance_to_the_next_conduction_band_eV": 0.07, "hole_mass_mₑ": 2.8, "hole_masses_by_direction_mₑ": {"along b": 1.8, "along [10−1]": 2.3, "at 25° from the normal to the bc plane": 9.7}, "hole_density_of_states_mass_mₑ": 4.1, "effective_density_of_valence_states_at_300_K_per_cm3": 2.1e+20, "valence_top_at": "near k = (0.37, 0, −0.05)", "distance_to_the_next_valence_band_eV": 0.0}, "structure": {"cell": {"a": 7.221, "b": 6.451, "c": 12.467, "beta": 107.14}, "sites": [["Ga", "2a", 0, 0.0748, 0], ["Ga", "2a", 0.2566, 0.4228, 0.5094], ["Ga", "2a", 0.3794, 0.2497, 0.2459], ["Ga", "2a", 0.5153, 0.0823, 0.0035], ["Ge", "2a", 0.8726, 0.3213, 0.223], ["S", "2a", 0.0976, 0.0572, 0.1937], ["S", "2a", 0.2206, 0.2492, 0.9305], ["S", "2a", 0.3569, 0.4192, 0.6951], ["S", "2a", 0.4866, 0.2566, 0.4415], ["S", "2a", 0.6151, 0.0608, 0.1971], ["S", "2a", 0.7324, 0.2665, 0.95], ["S", "2a", 0.9668, 0.2579, 0.4321]], "relaxed_in": "r²SCAN", "starting_structure": "a guess, made by putting other elements into another crystal's structure, and relaxing or resizing it with learned potentials"}, "ground_state": {"method": "r²SCAN", "program": "dft", "energy_above_hull_meV_per_atom": 7, "magnetic_order": "none"}, "run_times": {"this_property": ["r²SCAN single point with band energies, 6 runs (24 atoms, 24 k-points): from 23 s (bands at 33 k-points) to 2.7 min (bands at 320 k-points) on 16 vCPUs (AMD EPYC), summing to 9.7 min.", "r²SCAN single point with band energies (24 atoms, 24 k-points, bands at 1 k-point): 25 s on 4 vCPUs (AMD EPYC).", "BoltzTraP2, band interpolation and Boltzmann transport (24 atoms, 10 bands, 730 irreducible k-points): 24 s on 4 vCPUs (AMD EPYC).", "Together these used 2.6 vCPU-hours."]}}